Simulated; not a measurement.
{"material": "P6₃/mmc BaAgSb(10-12) on C2/c Nb₂O₅(001)", "family": "junctions of semiconductors and insulators", "design": {"substrate": "Nb2O5", "film": "BaAgSb", "fit": 1}, "method": "One abrupt interface between two stoichiometric slabs in vacuum, at 0 K, with the film strained to the substrate. Indices are on the axes of each space group's standard setting. Each crystal was relaxed beforehand in r²SCAN+rVV10 in VASP. The learned potential PET-MAD ranked its faces and endings, and with D3 chose the arrangement, and but for magnetic metals and some other magnets set the film's thinning and inner displacements and each slab's far face, which DFT holds as they are. r²SCAN+rVV10 in our DFT code (PAW, 480 eV, dipole correction) relaxed up to 6 Å on each side of the interface, and the same atoms of each slab alone, for up to three pairs of endings. The values are those of the pair with the highest work of separation less the cost of its two cuts, which is the potential's less what the bare slabs gain in DFT. Band edges are those of the unstrained bulk crystals in HSE06, plus any spin–orbit shift from r²SCAN in VASP, lined up by the atoms' potentials in each slab's middle, and followed to the interface along any field there.", "check_against_measurements": {"summary": "The valence offsets were compared with published measurements on 103 pairs, whatever face was measured, and the conduction offsets on 40, many of them derived from measured gaps. They were 0.91 and 0.93 eV off (root mean square). Half of the valence offsets were within 0.38 eV, but 19 missed by over 1 eV, and the worst by 3.9 eV. Sorted afterwards, those with a face that is said to be made neutral by a partly filled plane, or with a warning of a field, did no better than predicting no change, and those with a gap of over 6 eV were about 1.2 eV off. The work and the dipole are unchecked. About a fifth of the library was added after this comparison: most of its magnets, ordered alloys and semimetals, every crystal of over 24 atoms, and those with Pr, Nd or a noble gas.", "properties": {"valence offset": {"bar": "missed, with a mean error in a change of 0.92 eV, against a bar of 0.35 and 1.76 for predicting no change", "least_change_taken_as_resolved": "0.95 eV"}, "conduction offset": {"bar": "missed, with a mean error in a change of 0.70 eV, against a bar of 0.35 and 1.42 for predicting no change", "least_change_taken_as_resolved": "0.95 eV"}}}, "known_limit": "Our DFT code often warns that a k-mesh, which is shifted off Γ, lacks the crystal's symmetry. For 107 bulk crystals with that warning, the HSE06 gaps were within 0.1 eV of VASP's. Its effect on the slabs is untested.", "warnings": ["Nothing tests whether the two crystals would react, or whether this interface could be grown. Other faces, endings or oxygen contents can give very different values."], "caution": "Some of these results are doubtful; see the notes after them.", "substrate": {"formula": "Nb2O5", "space_group": "C2/c", "lattice_lengths_A": [12.77, 4.868, 5.545], "face": "(001)", "cells_in_the_ending": 1, "outer_planes_before_relaxing": "O, O at 0.9 Å, Nb₂O at 1.5 Å, O at 2.2 Å", "hse06_gap_eV": 4.11, "r2scan_rvv10_gap_without_spin_orbit_coupling_eV": 3.09, "spin_orbit_coupling_included": true, "bare_ionisation_energy_eV": 8.95, "bare_electron_affinity_eV": 4.84}, "film": {"formula": "BaAgSb", "space_group": "P6_3/mmc", "lattice_lengths_A": [4.844, 4.844, 9.208], "face": "(10-12)", "cells_in_the_ending": 1, "outer_planes_before_relaxing": "AgSb, Ba₂ at 0.5 Å, AgSb at 1.0 Å", "note": "The lattice lengths are the unstrained crystal's, and the bare levels the strained film's.", "hse06_gap_eV": 0.35, "r2scan_rvv10_gap_without_spin_orbit_coupling_eV": 0.26, "spin_orbit_coupling_included": true, "bare_ionisation_energy_eV": 3.28, "bare_electron_affinity_eV": 2.92}, "fit": "1 cell of BaAgSb(10-12) on 2 of Nb₂O₅(001), with [1-210] along [010], in 62.2 Å² and 146 atoms; the film is strained by +2.5% and +0.5% in the plane and −0.8% along its normal", "values": {"valence_offset_eV": 4.11, "conduction_offset_eV": 0.36, "work_of_separation_J_per_m2": 1.25, "shortest_distance_across_A": 2.64, "interface_dipole_eV": -1.56, "alignment": "a broken gap (type III), with the lower conduction edge in Nb₂O₅ and the higher valence edge in BaAgSb"}, "standard_errors": {"valence_offset_eV": 0.2, "conduction_offset_eV": 0.2, "interface_dipole_eV": 0.2}, "definitions": {"valence_offset_eV": "The film's valence edge less the substrate's.", "conduction_offset_eV": "The film's conduction edge less the substrate's.", "work_of_separation_J_per_m2": "The energy to part the interface into two relaxed slabs, with the film still strained.", "shortest_distance_across_A": "The shortest distance between an atom of the substrate and one of the film.", "interface_dipole_eV": "How far joining raises the film's levels against the substrate's, from where a common vacuum level puts them.", "standard_errors": "Rough allowances for tied endings, a field in a slab, charge in r²SCAN's bands or a semimetal's gap on the k-mesh. They aren't statistical, and leave out the method's own error."}, "search": ["the learned potential PET-MAD, with D3's dispersion, relaxed 32 placings, and has a work of separation of 1.43 J/m² for this one", "Nb₂O₅ ends, before relaxing and in one cell of its face, in O, O at 0.9 Å, Nb₂O at 1.5 Å, O at 2.2 Å", "BaAgSb ends, before relaxing and in one cell of its face, in AgSb, Ba₂ at 0.5 Å, AgSb at 1.0 Å"], "other_endings": [], "bonding": "shortest distance across 2.64 Å (Ba–O, the film's atom first); contacts within 1.17 times their covalent radii and 0.7 Å of both atoms' shortest: Ba–O 9.7 per nm² at 2.64–3.00 Å, Sb–Nb 1.6 per nm² at 2.86 Å, Ag–Nb 1.6 per nm² at 3.07 Å", "structure": {"cell_A": [[4.868, 0.0, 0.0], [0.0, 12.77, 0.0], [0.0, 0.0, 56.0]], "symbols": "O O Nb O Nb O O O O Nb O Nb O O O O Nb O Nb O O O O Nb O Nb O O O O Nb O Nb O O O O Nb O Nb O O O O Nb O Nb O O O O Nb O Nb O O O O Nb O Nb O O O O Nb O Nb O O O O Nb O Nb O O O O Nb O Nb O O O O Nb O Nb O O O O Nb O Nb O O Ag Sb Ba Ba Ag Sb Ag Sb Ba Ba Ag Sb Ag Sb Ba Ba Ag Sb Ag Sb Ba Ba Ag Sb Ag Sb Ba Ba Ag Sb Ag Sb Ba Ba Ag Sb Ag Sb Ba Ba Ag Sb Ag Sb Ba Ba Ag Sb", "substrate_atoms": 98, "positions_from_the_learned_potential_A": [[4.67, 0.32, 6.56], [2.28, 1.42, 7.51], [3.74, 0.07, 7.96], [0.84, 4.54, 7.72], [1.22, 2.75, 8.31], [4.51, 1.91, 8.86], [2.74, 5.8, 9.27], [2.13, 3.0, 9.81], [2.75, 0.4, 10.22], [3.68, 5.74, 10.83], [4.37, 3.96, 10.8], [3.68, 2.14, 10.89], [0.35, 1.17, 11.52], [2.15, 5.05, 12.03], [2.71, 2.17, 12.39], [4.52, 6.04, 12.9], [1.18, 5.02, 13.55], [0.49, 3.24, 13.55], [1.18, 1.46, 13.56], [4.52, 0.44, 14.21], [2.71, 4.31, 14.72], [2.16, 1.45, 15.07], [0.35, 5.32, 15.58], [3.69, 4.3, 16.23], [4.38, 2.52, 16.23], [3.69, 0.74, 16.23], [2.79, 6.1, 16.88], [2.16, 3.59, 17.39], [2.71, 0.73, 17.75], [4.52, 4.6, 18.26], [1.18, 3.58, 18.9], [0.49, 1.8, 18.91], [1.18, 0.02, 18.91], [2.08, 5.38, 19.56], [2.75, 2.84, 19.98], [2.16, 12.74, 20.46], [0.36, 3.87, 20.93], [3.7, 2.89, 21.48], [4.39, 1.08, 21.64], [1.28, 5.75, 21.52], [2.78, 4.65, 22.19], [2.09, 2.08, 22.57], [0.34, 5.65, 23.15], [4.42, 3.11, 23.55], [1.16, 2.34, 24.05], [0.77, 0.56, 24.64], [3.69, 5.05, 24.18], [2.13, 3.74, 24.87], [4.38, 4.93, 25.82], [2.24, 6.71, 6.56], [4.71, 7.81, 7.51], [1.3, 6.46, 7.96], [3.27, 10.93, 7.72], [3.66, 9.13, 8.31], [2.08, 8.3, 8.86], [0.31, 12.18, 9.27], [4.56, 9.39, 9.81], [0.32, 6.79, 10.22], [1.25, 12.12, 10.83], [1.93, 10.35, 10.8], [1.25, 8.52, 10.89], [2.78, 7.55, 11.52], [4.59, 11.44, 12.03], [0.28, 8.55, 12.39], [2.08, 12.43, 12.9], [3.61, 11.41, 13.55], [2.92, 9.63, 13.55], [3.61, 7.84, 13.56], [2.08, 6.82, 14.21], [0.28, 10.7, 14.72], [4.59, 7.83, 15.07], [2.79, 11.71, 15.58], [1.26, 10.69, 16.23], [1.95, 8.91, 16.23], [1.26, 7.12, 16.23], [0.35, 12.49, 16.88], [4.59, 9.98, 17.39], [0.28, 7.11, 17.75], [2.08, 10.99, 18.26], [3.61, 9.97, 18.9], [2.92, 8.19, 18.91], [3.61, 6.4, 18.91], [4.52, 11.77, 19.56], [0.27, 9.24, 20.13], [4.58, 6.38, 20.47], [2.79, 10.24, 21.01], [1.23, 9.33, 21.63], [1.96, 7.49, 21.65], [3.69, 12.09, 21.58], [0.38, 11.07, 22.27], [4.74, 8.48, 22.97], [2.79, 12.1, 23.19], [2.14, 9.6, 23.79], [3.67, 8.68, 24.39], [2.97, 6.81, 24.41], [1.34, 11.42, 24.39], [4.62, 10.43, 24.86], [2.01, 11.43, 26.06], [4.32, 3.33, 49.22], [1.89, 9.82, 49.44], [4.32, 12.32, 49.12], [1.88, 6.26, 48.96], [4.32, 8.84, 48.5], [1.88, 2.45, 48.63], [1.88, 0.5, 46.54], [4.32, 6.8, 46.52], [1.88, 9.6, 45.97], [4.31, 3.19, 45.9], [1.88, 5.9, 45.44], [4.32, 12.36, 45.46], [4.32, 10.4, 43.4], [1.88, 4.02, 43.4], [4.32, 6.73, 42.89], [1.88, 0.34, 42.89], [4.32, 3.05, 42.37], [1.88, 9.44, 42.37], [1.88, 7.51, 40.32], [4.32, 1.12, 40.32], [1.88, 3.83, 39.81], [4.32, 10.22, 39.81], [1.88, 0.16, 39.3], [4.32, 6.54, 39.3], [4.32, 4.61, 37.24], [1.88, 11.0, 37.24], [4.32, 0.94, 36.73], [1.88, 7.32, 36.73], [4.32, 10.03, 36.22], [1.88, 3.65, 36.22], [1.88, 1.72, 34.17], [4.32, 8.1, 34.17], [1.88, 10.81, 33.65], [4.32, 4.43, 33.65], [1.88, 7.14, 33.14], [4.32, 0.75, 33.14], [4.32, 11.65, 31.06], [1.88, 5.23, 31.07], [4.31, 7.98, 30.53], [1.9, 1.57, 30.61], [4.31, 4.3, 29.99], [1.89, 10.67, 30.17], [1.88, 8.92, 28.02], [4.36, 2.2, 28.16], [1.78, 5.2, 27.12], [4.31, 11.5, 27.32], [1.93, 1.7, 27.15], [4.3, 7.98, 27.13]], "relaxed_positions_A": [[4.67, 0.32, 6.56], [2.28, 1.42, 7.51], [3.74, 0.07, 7.96], [0.84, 4.54, 7.72], [1.22, 2.75, 8.31], [4.51, 1.91, 8.86], [2.74, 5.8, 9.27], [2.13, 3.0, 9.81], [2.75, 0.4, 10.22], [3.68, 5.74, 10.83], [4.37, 3.96, 10.8], [3.68, 2.14, 10.89], [0.35, 1.17, 11.52], [2.15, 5.05, 12.03], [2.71, 2.17, 12.39], [4.52, 6.04, 12.9], [1.18, 5.02, 13.55], [0.49, 3.24, 13.55], [1.18, 1.46, 13.56], [4.52, 0.44, 14.21], [2.71, 4.31, 14.72], [2.16, 1.45, 15.07], [0.35, 5.32, 15.58], [3.69, 4.3, 16.23], [4.38, 2.52, 16.23], [3.69, 0.74, 16.23], [2.79, 6.1, 16.88], [2.16, 3.59, 17.39], [2.71, 0.73, 17.75], [4.52, 4.6, 18.26], [1.18, 3.58, 18.9], [0.49, 1.8, 18.91], [1.18, 0.02, 18.91], [2.08, 5.38, 19.56], [2.72, 2.85, 20.02], [2.16, 12.77, 20.43], [0.36, 3.87, 20.92], [3.7, 2.88, 21.52], [4.39, 1.08, 21.6], [1.3, 5.73, 21.55], [2.79, 4.65, 22.16], [2.14, 2.1, 22.7], [0.32, 5.66, 23.1], [4.47, 3.14, 23.56], [1.17, 2.35, 24.16], [0.71, 0.52, 24.59], [3.65, 5.07, 24.21], [2.14, 3.87, 24.84], [4.45, 5.01, 25.79], [2.24, 6.71, 6.56], [4.71, 7.81, 7.51], [1.3, 6.46, 7.96], [3.27, 10.93, 7.72], [3.66, 9.13, 8.31], [2.08, 8.3, 8.86], [0.31, 12.18, 9.27], [4.56, 9.39, 9.81], [0.32, 6.79, 10.22], [1.25, 12.12, 10.83], [1.93, 10.35, 10.8], [1.25, 8.52, 10.89], [2.78, 7.55, 11.52], [4.59, 11.44, 12.03], [0.28, 8.55, 12.39], [2.08, 12.43, 12.9], [3.61, 11.41, 13.55], [2.92, 9.63, 13.55], [3.61, 7.84, 13.56], [2.08, 6.82, 14.21], [0.28, 10.7, 14.72], [4.59, 7.83, 15.07], [2.79, 11.71, 15.58], [1.26, 10.69, 16.23], [1.95, 8.91, 16.23], [1.26, 7.12, 16.23], [0.35, 12.49, 16.88], [4.59, 9.98, 17.39], [0.28, 7.11, 17.75], [2.08, 10.99, 18.26], [3.61, 9.97, 18.9], [2.92, 8.19, 18.91], [3.61, 6.4, 18.91], [4.52, 11.77, 19.56], [0.26, 9.25, 20.13], [4.6, 6.39, 20.43], [2.78, 10.26, 20.98], [1.23, 9.3, 21.64], [1.97, 7.49, 21.6], [3.7, 12.07, 21.6], [0.37, 11.08, 22.24], [4.75, 8.48, 22.96], [2.77, 12.1, 23.16], [2.13, 9.6, 23.74], [3.66, 8.69, 24.37], [2.94, 6.82, 24.36], [1.29, 11.43, 24.39], [4.58, 10.45, 24.82], [2.0, 11.39, 26.04], [4.33, 3.33, 49.16], [1.9, 9.82, 49.38], [4.34, 12.32, 49.07], [1.9, 6.26, 48.9], [4.34, 8.85, 48.45], [1.9, 2.45, 48.58], [1.9, 0.5, 46.48], [4.33, 6.81, 46.46], [1.9, 9.6, 45.91], [4.33, 3.19, 45.84], [1.9, 5.9, 45.38], [4.33, 12.36, 45.41], [4.33, 10.41, 43.34], [1.9, 4.02, 43.34], [4.33, 6.73, 42.83], [1.9, 0.35, 42.83], [4.33, 3.06, 42.32], [1.9, 9.44, 42.32], [1.9, 7.51, 40.26], [4.33, 1.13, 40.26], [1.9, 3.84, 39.75], [4.33, 10.22, 39.75], [1.9, 0.16, 39.24], [4.33, 6.54, 39.24], [4.33, 4.61, 37.19], [1.9, 11.0, 37.19], [4.33, 0.94, 36.67], [1.9, 7.32, 36.67], [4.33, 10.03, 36.16], [1.9, 3.65, 36.16], [1.9, 1.72, 34.11], [4.33, 8.1, 34.11], [1.9, 10.81, 33.6], [4.33, 4.43, 33.6], [1.9, 7.14, 33.08], [4.33, 0.75, 33.08], [4.33, 11.64, 31.01], [1.89, 5.24, 30.98], [4.33, 8.0, 30.51], [1.91, 1.58, 30.57], [4.33, 4.34, 29.92], [1.9, 10.7, 30.08], [1.89, 8.95, 27.91], [4.37, 2.28, 27.99], [1.81, 5.25, 27.19], [4.3, 11.54, 27.34], [1.94, 1.74, 27.07], [4.32, 8.0, 27.07]], "largest_force_eV_per_A": 0.018}, "notes_on_the_results": {"warnings": ["In r²SCAN's narrower gaps the two crystals' bands overlap, so charge that passes between them may make the offsets too small."]}, "run_times": ["structure search with the learned potential PET-MAD and D3 (146 atoms): 297 s on 16 vCPUs (AMD EPYC).", "r²SCAN+rVV10 potentials and edges of a bulk crystal in our DFT code, 2 runs (6 to 14 atoms): 6 to 8 s each on 16 vCPUs (AMD EPYC, Intel Xeon).", "HSE06 band edges of a bulk crystal in our DFT code, 2 runs (6 to 14 atoms): 11 to 19 s each on 16 vCPUs (AMD EPYC, Intel Xeon).", "r²SCAN+rVV10 relaxation of a slab in our DFT code, 3 runs (48 to 146 atoms): 82 to 569 s each on 16 vCPUs (AMD EPYC, Intel Xeon).", "r²SCAN+rVV10 single point of a slab in our DFT code, 3 runs (48 to 146 atoms): 40 to 246 s each on 16 vCPUs (AMD EPYC)."]}